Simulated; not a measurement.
{"series": "Reactions with HN(CH3)2 in the gas: protolysis, by its H–N(CH3)2, at a precursor's I", "what_changes": "the precursor, which may be a fragment of one or the product of its earlier exchanges, and may never have been made", "about": "These values are gathered from the members' own records, and the series may have further members that aren't given here. A pair of members is compared in the methods that have both. The methods disagree on it if two put it in opposite orders, each by more than any stated margin, and it's otherwise too close to tell if one is within that margin. Signs are counted likewise. A percentage is null where the mean size is within the margin. Agreement between methods doesn't show that they're right.", "quantities": [{"quantity": "the reaction's enthalpy at 298 K, in kJ/mol", "methods_and_checks": ["Single points in def2-TZVPD in PySCF, on ωB97X-D3(BJ) structures (or in a few cases ωB97X-V's) that the learned potential OrbMol-v2 proposed, with harmonic thermal terms. Each is one reaction of free molecules in the gas, which was listed by rule, and the pair may react faster in another way. Against measurements on small molecules, ωB97M-V missed three of our five marks. Its reaction enthalpies are off by 7 kJ/mol on average (8%) in 27 cases with no transition metal, which passed, and by 20 (24%) in 14 with one, which missed. Its 16 rates of abstraction are off threefold on average, which passed. Its 12 other rates are off twentyfold, and their changes between like cases by 106%, which missed. The worst are its only two of transition metals: Ti(NMe2)4 with NH3 is ten million times too slow, for no known reason, and Fe(CO)4 with H2, which changes spin, 20,000 times too fast. Its 20 activation energies are off by 7 kJ/mol (42%), which missed. In that order CCSD(T), which lacks that Ti case, is off by 6%, 16%, elevenfold, eightfold and 21%. Four more cases have no calculated rate. Nearly all the rates are of silanes and germanes, and none is of Mo, W, Ru, Rh or Ir, nor of an exchange between centres, a silylation, an addition to an oxo or a transfer of O."], "members": [{"member": "CuI + HN(CH3)2 → Cu(N(CH3)2) + HI", "note": "Its own record has doubts.", "ωB97M-V": 193.0, "PW6B95-D3(BJ)": 193.5, "PBE0-D3(BJ)": 191.8, "r²SCAN-D4": 170.0}, {"member": "HfI4 + HN(CH3)2 → Hf(N(CH3)2)I3 + HI", "ωB97M-V": 36.6, "PW6B95-D3(BJ)": 46.6, "PBE0-D3(BJ)": 45.5, "r²SCAN-D4": 41.7}, {"member": "MoI4 + HN(CH3)2 → Mo(N(CH3)2)I3 + HI (MoI4 as a triplet) (Mo(N(CH3)2)I3 as a triplet)", "ωB97M-V": 7.4, "PW6B95-D3(BJ)": 27.3, "PBE0-D3(BJ)": 21.1, "r²SCAN-D4": 21.3}, {"member": "MoO2I2 + HN(CH3)2 → MoO2(N(CH3)2)I + HI", "ωB97M-V": 4.2, "PW6B95-D3(BJ)": 13.8, "PBE0-D3(BJ)": 11.0, "r²SCAN-D4": 8.2}, {"member": "NbI5 + HN(CH3)2 → Nb(N(CH3)2)I4 + HI", "note": "Its own record has doubts.", "ωB97M-V": -27.2, "PW6B95-D3(BJ)": -3.6, "PBE0-D3(BJ)": -9.7, "r²SCAN-D4": -12.6}, {"member": "SiH2I2 + HN(CH3)2 → SiH2IN(CH3)2 + HI", "ωB97M-V": 1.8, "PW6B95-D3(BJ)": 8.9, "PBE0-D3(BJ)": 10.7, "r²SCAN-D4": 5.5}, {"member": "TaI5 + HN(CH3)2 → Ta(N(CH3)2)I4 + HI", "note": "Its own record has doubts.", "ωB97M-V": -22.9, "PW6B95-D3(BJ)": -3.6, "PBE0-D3(BJ)": -7.2, "r²SCAN-D4": -11.3}, {"member": "TiI4 + HN(CH3)2 → Ti(N(CH3)2)I3 + HI", "note": "Its own record has doubts.", "ωB97M-V": 10.1, "PBE0-D3(BJ)": 23.4, "r²SCAN-D4": 24.0}], "agreement": {"margin": 4.0, "all methods": {"on_each_member's_sign": {"agree": 5, "disagree": 0, "too_close_to_tell": 3}, "on_each_pair's_order": {"agree": 24, "disagree": 0, "too_close_to_tell": 4}}, "PBE0-D3(BJ) against ωB97M-V": {"on_each_member's_sign": {"agree": 7, "disagree": 0, "too_close_to_tell": 1}, "on_each_pair's_order": {"agree": 24, "disagree": 0, "too_close_to_tell": 4}, "mean_difference": 10.5, "mean_absolute_difference_as_percent_of_the_mean_size": 28.4, "mean_absolute_difference_in_changes_between_members_as_percent_of_their_mean_size": 10.4}, "r²SCAN-D4 against ωB97M-V": {"on_each_member's_sign": {"agree": 7, "disagree": 0, "too_close_to_tell": 1}, "on_each_pair's_order": {"agree": 24, "disagree": 0, "too_close_to_tell": 4}, "mean_difference": 5.47, "mean_absolute_difference_as_percent_of_the_mean_size": 29.6, "mean_absolute_difference_in_changes_between_members_as_percent_of_their_mean_size": 18.8}, "PW6B95-D3(BJ) against ωB97M-V": {"on_each_member's_sign": {"agree": 4, "disagree": 0, "too_close_to_tell": 3}, "on_each_pair's_order": {"agree": 18, "disagree": 0, "too_close_to_tell": 3}, "mean_difference": 12.9, "mean_absolute_difference_as_percent_of_the_mean_size": 30.7, "mean_absolute_difference_in_changes_between_members_as_percent_of_their_mean_size": 13.3}}}, {"quantity": "the enthalpy of the fastest path's highest saddle over the free reactants at 298 K, in kJ/mol", "methods_and_checks": ["Single points in def2-TZVPD in PySCF, on ωB97X-D3(BJ) structures (or in a few cases ωB97X-V's) that the learned potential OrbMol-v2 proposed, with harmonic thermal terms. Each is one reaction of free molecules in the gas, which was listed by rule, and the pair may react faster in another way. Against measurements on small molecules, ωB97M-V missed three of our five marks. Its reaction enthalpies are off by 7 kJ/mol on average (8%) in 27 cases with no transition metal, which passed, and by 20 (24%) in 14 with one, which missed. Its 16 rates of abstraction are off threefold on average, which passed. Its 12 other rates are off twentyfold, and their changes between like cases by 106%, which missed. The worst are its only two of transition metals: Ti(NMe2)4 with NH3 is ten million times too slow, for no known reason, and Fe(CO)4 with H2, which changes spin, 20,000 times too fast. Its 20 activation energies are off by 7 kJ/mol (42%), which missed. In that order CCSD(T), which lacks that Ti case, is off by 6%, 16%, elevenfold, eightfold and 21%. Four more cases have no calculated rate. Nearly all the rates are of silanes and germanes, and none is of Mo, W, Ru, Rh or Ir, nor of an exchange between centres, a silylation, an addition to an oxo or a transfer of O."], "members": [{"member": "HfI4 + HN(CH3)2 → Hf(N(CH3)2)I3 + HI", "ωB97M-V": 46.4, "PW6B95-D3(BJ)": 48.1, "PBE0-D3(BJ)": 43.0, "r²SCAN-D4": 43.6}, {"member": "MoI4 + HN(CH3)2 → Mo(N(CH3)2)I3 + HI (MoI4 as a triplet) (Mo(N(CH3)2)I3 as a triplet)", "ωB97M-V": 30.2, "PW6B95-D3(BJ)": 39.5, "PBE0-D3(BJ)": 19.3, "r²SCAN-D4": 15.7}, {"member": "MoO2I2 + HN(CH3)2 → MoO2(N(CH3)2)I + HI", "ωB97M-V": 31.4, "PW6B95-D3(BJ)": 36.0, "PBE0-D3(BJ)": 18.1, "r²SCAN-D4": 12.8}, {"member": "NbI5 + HN(CH3)2 → Nb(N(CH3)2)I4 + HI", "note": "Its own record has doubts.", "ωB97M-V": 10.3, "PW6B95-D3(BJ)": 18.4, "PBE0-D3(BJ)": 4.1, "r²SCAN-D4": -0.7}, {"member": "TaI5 + HN(CH3)2 → Ta(N(CH3)2)I4 + HI", "note": "Its own record has doubts.", "ωB97M-V": 14.8, "PW6B95-D3(BJ)": 18.3, "PBE0-D3(BJ)": 12.1, "r²SCAN-D4": 11.8}, {"member": "TiI4 + HN(CH3)2 → Ti(N(CH3)2)I3 + HI", "note": "Its own record has doubts.", "ωB97M-V": 27.4, "PBE0-D3(BJ)": 17.1, "r²SCAN-D4": 13.6}], "agreement": {"margin": 4.0, "all methods": {"on_each_member's_sign": {"agree": 5, "disagree": 0, "too_close_to_tell": 1}, "on_each_pair's_order": {"agree": 8, "disagree": 0, "too_close_to_tell": 7}}, "PBE0-D3(BJ) against ωB97M-V": {"on_each_member's_sign": {"agree": 6, "disagree": 0}, "on_each_pair's_order": {"agree": 12, "disagree": 0, "too_close_to_tell": 3}, "mean_difference": -7.8, "mean_absolute_difference_as_percent_of_the_mean_size": 29.2, "mean_absolute_difference_in_changes_between_members_as_percent_of_their_mean_size": 34.1}, "r²SCAN-D4 against ωB97M-V": {"on_each_member's_sign": {"agree": 5, "disagree": 0, "too_close_to_tell": 1}, "on_each_pair's_order": {"agree": 9, "disagree": 0, "too_close_to_tell": 6}, "mean_difference": -10.6, "mean_absolute_difference_as_percent_of_the_mean_size": 39.7, "mean_absolute_difference_in_changes_between_members_as_percent_of_their_mean_size": 49.9}, "PW6B95-D3(BJ) against ωB97M-V": {"on_each_member's_sign": {"agree": 5, "disagree": 0}, "on_each_pair's_order": {"agree": 8, "disagree": 0, "too_close_to_tell": 2}, "mean_difference": 5.44, "mean_absolute_difference_as_percent_of_the_mean_size": 20.4, "mean_absolute_difference_in_changes_between_members_as_percent_of_their_mean_size": 22.3}}}]}